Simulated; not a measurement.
{"formula": "Hf2Rh5P", "space_group": "Pbam", "property": "orbital make-up of the electronic states", "method": {"name": "r²SCAN, with Löwdin's projections of the states", "program": "our DFT code", "known_error": "In our tests on 61 crystals, our DFT code and VASP agreed within 0.05 eV on a centre and 1 point on a share nine times in ten, but another choice of orbitals often changes a share by 10 to 60% of itself, and typically moves a centre by 0.1 eV, or by 0.3 for an early metal's d and 0.7 for a metal's p."}, "notes": ["Our DFT code projects the states on free atoms' orbitals, made orthogonal by Löwdin's method, and our own script averages over energy, so counts and shares are approximate.", "A shell's centre is the mean energy of the middle 80% of its filled states, over all its element's atoms, and its marks are the means around their 10% and 90% points. Its count includes its share of the bonds, so a formally empty shell has one too.", "Energies are from the Fermi level, and states are counted down to −12 eV, or −17 for Hf 5d and P 3p. A shell may have gaps between its marks, so its centre is a mean and needn't be a level. Weight in a distant band can pull a mark far out, and the centre too.", "Densities of states are of both spins, and are converged to about 5%, except beside narrow peaks and in dips. Those at the Fermi level are averaged over about 0.1 eV, so beside a steep edge they take in its tail.", "The rest of the states lies in shells that aren't named, such as most elements' outer s, or in no orbital, as between the atoms. Most metals' empty p shells aren't projected on, so their neighbours' counts and shares take in part of that weight.", "These states are calculated without spin–orbit coupling, which would split Hf 5d."], "caution": "Some of these results are doubtful; see the notes after them.", "structure": {"cell": {"a": 5.565, "b": 10.717, "c": 3.963}, "sites": [["Hf", "4g", 0.1717, 0.1426, 0], ["Rh", "2b", 0, 0, 0.5], ["Rh", "4g", 0.1784, 0.3993, 0], ["Rh", "4h", 0.0711, 0.7393, 0.5], ["P", "2d", 0, 0.5, 0.5]], "relaxed_in": "r²SCAN", "starting_structure": "a guess, made by putting other elements into a known structure and scaling its cell"}, "values": {"filled_shells": {"Hf 5d": {"electrons_per_atom": 2.8, "centre_eV": -3.62, "lower_mark_eV": -5.9, "upper_mark_eV": -1.4}, "Rh 4d": {"electrons_per_atom": 8.3, "centre_eV": -3.03, "lower_mark_eV": -5.2, "upper_mark_eV": -1.1}, "P 3p": {"electrons_per_atom": 3.4, "centre_eV": -5.48, "lower_mark_eV": -7.0, "upper_mark_eV": -2.0}}, "states_at_the_fermi_level_per_eV_per_atom": 0.063, "mean_states_per_eV_per_atom_in_ranges_from_the_fermi_level": {"−1.5 to 0 eV": 0.67, "−0.3 to 0 eV": 0.39, "0 to 0.3 eV": 0.032, "0 to 1.5 eV": 0.44}, "shares_at_the_fermi_level_percent": {"Rh 4d": 80, "Hf 5d": 7, "P 3p": 5, "the rest": 8}, "states_at_the_fermi_level_per_eV_per_atom_of_its_element": {"Hf 5d": 0.018, "Rh 4d": 0.081, "P 3p": 0.025}}, "ground_state": {"method": "r²SCAN", "program": "our DFT code", "energy_above_hull_meV_per_atom": 1, "magnetic_order": "none"}, "notes_on_the_results": {"notes": ["Averaged over about 0.1 eV, the curve that gives the ranges' means has 0.126 at its own Fermi level, so the figures at the Fermi level depend much on how the states are smeared and sampled.", "Within 1.5 eV of the Fermi level the density of states, per eV and atom and averaged over about 0.1 eV, is highest (1.32) at the lower end of that range. Within 1.5 eV of the Fermi level it is lowest (0.030) at +0.15 eV.", "The remaining notes are on the crystal's structure and ground state.", "The ground state's bands, in r²SCAN, touch or overlap only slightly, and that functional can close a real gap."]}, "run_times": {"this_property": ["Our DFT code, r²SCAN single point with density of states (16 atoms, 252 k-points, 1,224-point k-mesh for the density of states): 2.1 min on 16 vCPUs (Intel Xeon)."]}}